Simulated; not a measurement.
{"title": "A molecule breaks one of its bonds on a bare surface (the etchant: NF₃; the surface: bare tetragonal SrTiO₃(001), SrO-ended)", "sort": "a molecule breaks one of its bonds on a bare surface", "series": [{"series": "A molecule breaks one of its bonds on a bare surface (the surface: bare tetragonal SrTiO₃(001), SrO-ended)", "what_changes": "the etchant", "here": "NF₃"}, {"series": "A molecule breaks one of its bonds on a bare surface (the etchant: NF₃)", "what_changes": "the surface and its site", "here": "bare tetragonal SrTiO₃(001), SrO-ended"}], "method": "The structures were to be converged with r²SCAN+rVV10 on a slab, in the DFT code, after any search for them with a learned potential.", "no_result": "The search hadn't ended after 540 DFT calculations. Nor did the potential find a product that holds together.", "run_times": ["search for the step's paths with the learned potential PET-MAD and D3(BJ) (100 atoms): 3,990 s on 16 vCPUs (AMD EPYC).", "starts for a second search with the learned potential PET-MAD and D3(BJ) (100 atoms): 674 s on 8 vCPUs (AMD EPYC).", "searches for saddles and their ends with a learned potential, and not DFT (100 atoms): 50 s on one shared H100.", "single points on a second search's paths with the learned potential PET-MAD and D3(BJ) (100 atoms): 94 s on 4 vCPUs (AMD EPYC).", "r²SCAN+rVV10 relaxation, with the learned potential PET-MAD choosing the steps, 2 runs (96 to 100 atoms): 88 to 172 s each on 16 vCPUs (AMD EPYC, Intel Xeon 6975P-C).", "r²SCAN+rVV10 single point, with a search for lower electronic states, 2 runs (96 to 100 atoms): 232 to 347 s each on 16 vCPUs (AMD EPYC, Intel Xeon).", "r²SCAN+rVV10 relaxation of a molecule in the DFT code, with the learned potential PET-MAD choosing the steps (4 atoms): 17 s on 8 vCPUs (AMD EPYC).", "r²SCAN+rVV10 single point of a molecule in the DFT code, with a search for lower electronic states (4 atoms): 14 s on 8 vCPUs (AMD EPYC).", "r²SCAN+rVV10 search for saddles and their ends in the DFT code, with the learned potential PET-MAD choosing the steps (100 atoms): 25,253 s on 16 vCPUs (Intel Xeon).", "search for the lowest product with the learned potential PET-MAD and D3(BJ) (100 atoms): 455 s on 16 vCPUs (AMD EPYC)."]}